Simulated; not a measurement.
{"formula": "K2VSeS2", "space_group": "P-1", "property": "effective masses", "method": {"name": "r²SCAN+rVV10 without spin–orbit coupling or phonons, as the bare bands' conductivity masses, averaged over each edge's carriers at 300 K", "program": "The DFT code and BoltzTraP2 26.3.1"}, "notes": ["A carrier's mass is the harmonic mean over directions.", "The distance to the next band is the least at one k-point, among the states within 0.1 eV of the edge.", "Coordinates of k are in the reciprocal axes of the conventional cell."], "caution": "Some of these results are doubtful; see the notes after them.", "structure": {"cell": {"a": 6.761, "b": 7.198, "c": 8.293, "alpha": 74.04, "beta": 67.88, "gamma": 64.71}, "sites": [["K", "2i", 0.0823, 0.1987, 0.1417], ["K", "2i", 0.311, 0.5818, 0.3238], ["V", "2i", 0.3815, 0.0524, 0.6664], ["Se", "2i", 0.39, 0.8109, 0.9099], ["S", "2i", 0.1789, 0.365, 0.7239], ["S", "2i", 0.2632, 0.9674, 0.4897]], "relaxed_in": "r²SCAN+rVV10", "starting_structure": "a guess, made by putting other elements into another crystal's structure, and relaxing or resizing it with learned potentials"}, "values": {"electron_mass_mₑ": 2.4, "electron_masses_by_direction_mₑ": {"at 22° from [1−1−1]": 1.4, "at 19° from the normal to the ac plane": 3.1, "at 16° from a": 5.3}, "electron_density_of_states_mass_mₑ": 2.4, "effective_density_of_conduction_states_at_300_K_per_cm3": 9.6e+19, "conduction_bottom_at": "Γ", "distance_to_the_next_conduction_band_eV": 0.47, "hole_mass_mₑ": 4.4, "hole_masses_by_direction_mₑ": {"along a": 1.7, "at 7° from [01−1]": 17, "at 17° from [1−1−1]": 42}, "hole_density_of_states_mass_mₑ": 8.4, "effective_density_of_valence_states_at_300_K_per_cm3": 6.1e+20, "valence_top_at": "near k = (0.53, 0.18, 0.57)", "distance_to_the_next_valence_band_eV": 1.06}, "ground_state": {"method": "r²SCAN+rVV10", "program": "dft", "energy_above_hull_meV_per_atom": 5, "magnetic_order": "none"}, "notes_on_the_results": {"notes": ["HSE06 puts the valence top at zone-boundary point k = (0.5, 0, 0.5), so the holes' masses may differ from these.", "The gap of these bands, 0.81 eV, is well under HSE06's with spin–orbit coupling, 1.94, so their edges may be other states than the real ones, or have other shapes.", "The remaining notes are on the crystal's structure and ground state.", "At its size, the gap in r²SCAN+rVV10 is typically 20 to 40% too narrow, by our tests, and can be under half the real one."], "on_the_method": {"known_error": "We have no test on bands as narrow as its holes', whose masses depend strongly on the functional, and whose real carriers often hop as small polarons."}}, "run_times": {"this_property": ["r²SCAN+rVV10 single point with band energies, 6 runs (12 atoms, 80 k-points): from 8 s (bands at 1 k-point) to 22 s (bands at 320 k-points) on 16 vCPUs (AMD EPYC), summing to 93 s.", "BoltzTraP2, band interpolation and Boltzmann transport (12 atoms, 3 bands, 454 irreducible k-points): 5 s on 4 vCPUs (Intel Xeon).", "Together these used 25 vCPU-minutes."]}}